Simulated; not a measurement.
{"property": "migration barrier, by several methods", "host": "GaP", "host_structure": "zinc-blende", "defect": "interstitial Be", "charge": 2, "unpaired_electrons": 0, "definition": "The highest point of the lowest path that was found on which the guest can travel without end in at least one direction, counted from the defect's lowest form (a form is a relaxed local minimum), at a fixed charge and spin. As for diffusion in equilibrium, the path needn't pass through that form, though a guest that starts there has to get out of it first. The guest may take a host atom's site while that atom stays beside it (within 3.3 Å for the lowest form, unless the path has a lower one, and about 4.7 Å on the way, or 0.3 Å more in the larger cell). It leaves out the energy to form the defect, and any trapping at others. That path is r²SCAN's, for travel in all three dimensions. Only this charge was tried. It needn't be the stable one at a given Fermi level.", "in_every_method": "The structures are r²SCAN's, in fixed supercells on the host's r²SCAN lattice, and the other methods' values are at those. A method shares the doubts of those that it builds on. There is no zero-point, thermal or spin–orbit term, and the two functionals have no added dispersion term. The values are for supercells with no spin polarisation, and a state with opposite moments on two parts of the defect can be lower. A charged cell has a uniform background, and no correction, which would nearly cancel in a barrier.", "check_against_measurements": "The measured barriers were of guests and vacancies, mostly in silicon, all under 2.1 eV, and none of a halogen. RPA+ and CCSD(T) came no nearer than r²SCAN. The search can miss a lower form or path, which no later method would mend, and a measured barrier can include trapping or be along a harder direction.", "methods": [{"method": "r²SCAN", "program": "dft", "how": "Plane-wave PAW DFT, on the host's r²SCAN lattice, with the supercell fixed and all atoms free. Forms were relaxed from many starts and joined by climbing-image elastic bands, in r²SCAN at 420 eV, in 64 sites with 2×2×2 k-points. The search then went on from its low forms and hops in 216 sites with one mean-value k-point. In all it took 41 relaxations and 12 bands in r²SCAN. r²SCAN's barrier is from single points on the deciding structures, at 520 eV with 2×2×2 k-points. Those runs were made earlier, and aren't among the times below.", "known_error": "It missed 20 measured barriers in covalent semiconductors by 0.11 eV on average (at worst 0.75 too low).", "barrier_eV": 0.97}, {"method": "HSE06", "program": "dft", "how": "r²SCAN's value, plus the change from r²SCAN to HSE06 in self-consistent single points, in 64 sites at 520 eV with 2×2×2 k-points.", "known_error": "It missed 20 measured barriers in covalent semiconductors by 0.14 eV on average (at worst 0.76 too low).", "barrier_eV": 0.98}, {"method": "RPA+ on r²SCAN's orbitals", "program": "dft", "how": "r²SCAN's value, plus the change from r²SCAN to exact exchange with random-phase correlation and a local short-range correction, evaluated once on r²SCAN's orbitals. That is for the whole cell of 64 sites at 500 eV, without the cores' correlation, at the one k-point (½, ½, 0).", "known_error": "It missed 19 measured barriers in covalent semiconductors by 0.11 eV on average (at worst 0.78 too low). Another k-point moved its change by up to 0.24 eV in a test with a small gap, and by 0.03 or less in four others.", "barrier_eV": 0.96, "each_run_with_its_scf": ["16.2 minutes on 32 vCPUs, with 18 GiB", "17.2 minutes on 32 vCPUs, with 18 GiB"]}, {"method": "RPA+ on HSE06's orbitals", "program": "dft", "how": "HSE06's value, plus the change from HSE06 to exact exchange with random-phase correlation and a local short-range correction, evaluated once on HSE06's orbitals. That is for the whole cell of 64 sites at 500 eV, without the cores' correlation, at the one k-point (½, ½, 0).", "known_error": "It missed 20 measured barriers in covalent semiconductors by 0.11 eV on average (at worst 0.77 too low). Other k-points moved its change by up to 0.05 eV in five hops in Si and Ge.", "barrier_eV": 0.96, "each_run_with_its_scf": ["17.2 minutes on 32 vCPUs, with 23 GiB", "19.2 minutes on 32 vCPUs, with 23 GiB"]}, {"method": "CCSD(T) embedded in RPA+", "program": "dft", "how": "The value in RPA+ on HSE06's orbitals, plus the change when coupled cluster with singles, doubles and perturbative triples replaces it for 50 electrons on and around 1 Be, 1 Ga and 5 P, in the same cell and at the same k-point. It keeps about 8 to 11 virtual natural orbitals for each occupied one, with an MP2 correction for more. The rest of the crystal stays in RPA+.", "known_error": "It missed 20 measured barriers in covalent semiconductors by 0.11 eV on average (at worst 0.73 too low). A larger region or more virtual orbitals moved it by up to 0.03 eV in five simple closed-shell hops.", "barrier_eV": 0.96, "each_run_with_its_scf_and_rpa": ["46.0 minutes on 32 vCPUs, with 38 GiB", "46.6 minutes on 32 vCPUs, with 38 GiB"]}], "warnings_in_those_runs": {"correlation_precision": "With these settings, the correlated method runs partly below double precision."}, "structures": {"about": "r²SCAN's places in the smaller cell, in Å, of the atoms near the change, at the minimum and then at the saddle, where like atoms are paired by nearness. The saddle needn't lie beside the minimum, so the arrows needn't show a single hop, and an atom's periodic image may be nearer to the guest than the place that is shown. A star marks CCSD(T)'s region.", "unit_cell_ang": [[5.451, 0.0, 0.0], [0.0, 5.451, 0.0], [0.0, 0.0, 5.451]], "supercell_ang": [[0.0, 0.0, 10.902], [10.902, 0.0, 0.0], [0.0, 10.902, 0.0]], "atoms": ["Be* 0.00 0.00 0.00 → -0.98 0.98 1.55", "Ga* 0.00 -0.01 2.81 → 0.22 -0.23 2.97", "P* 1.33 1.33 1.32 → 1.29 1.32 1.38", "P* -1.33 -1.34 1.32 → -1.32 -1.29 1.38", "P* -1.33 1.33 -1.35 → -1.37 1.37 -1.38", "P* 1.33 -1.34 -1.35 → 1.36 -1.37 -1.40", "P* -1.38 1.37 4.09 → -1.33 1.32 3.98", "Ga 0.00 2.81 -0.01 → -0.02 2.81 -0.07", "Ga -2.82 0.00 -0.01 → -2.81 0.02 -0.07", "Ga -2.73 2.73 2.72 → -2.78 2.77 2.67", "Ga 2.82 0.00 -0.01 → 2.70 -0.03 -0.03", "Ga 0.00 -2.82 -0.01 → 0.02 -2.71 -0.03", "Ga 0.00 -0.01 -2.83 → 0.00 -0.01 -2.75", "P -1.38 4.10 1.36 → -1.37 4.12 1.34", "P -4.10 1.37 1.36 → -4.12 1.37 1.34"]}, "run_times": ["r²SCAN single point, in the DFT code, 2 runs (65 atoms): 17 to 19 s each on 16 vCPUs (AMD EPYC).", "HSE06 single point, in the DFT code, 2 runs (65 atoms): 104 to 121 s each on 16 vCPUs (AMD EPYC).", "RPA+ single point on r²SCAN's orbitals, in the DFT code, 2 runs (65 atoms): 973 to 1,035 s each on 32 vCPUs (AMD EPYC).", "RPA+ single point on HSE06's orbitals, in the DFT code, 2 runs (65 atoms): 1,034 to 1,153 s each on 32 vCPUs (AMD EPYC).", "CCSD(T) within RPA+ single point on HSE06's orbitals, in the DFT code, 2 runs (65 atoms): 2,762 to 2,800 s each on 32 vCPUs (AMD EPYC)."]}